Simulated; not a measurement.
{"formula": "La2NiRh2Si3", "space_group": "Amm2", "property": "plasma frequency and Fermi velocity", "method": {"name": "r²SCAN", "program": "The DFT code and BoltzTraP2 26.3.1", "known_error": "In our tests on 28 metals, its plasma frequencies missed the measured ones by 13% in the median and were mostly too high, most of all in the magnets Fe and FeSn, at 1.7 and 2.6 times the measured."}, "notes": ["BoltzTraP2 interpolated the bands from 600 irreducible k-points. The sums over the Fermi surface are at 300 K, without spin–orbit coupling. The plasma frequency is Drude's, unscreened. All electrons are taken to have one mean free path λ, which isn't calculated. Correlations that make electrons heavier are left out."], "structure": {"cell": {"a": 4.111, "b": 4.188, "c": 17.162}, "sites": [["La", "2a", 0, 0, 0], ["La", "2b", 0.5, 0, 0.2008], ["Ni", "2a", 0, 0, 0.6376], ["Rh", "2a", 0, 0, 0.3497], ["Rh", "2b", 0.5, 0, 0.8509], ["Si", "2a", 0, 0, 0.7758], ["Si", "2b", 0.5, 0, 0.4217], ["Si", "2b", 0.5, 0, 0.5678]], "relaxed_in": "r²SCAN", "starting_structure": "a guess, made by putting other elements into another crystal's structure, and relaxing or resizing it with learned potentials"}, "values": {"plasma_frequency_eV": 3.17, "rms_fermi_velocity_1e5_m_per_s": 3.9, "resistivity_times_mean_free_path_1e-16_ohm_m2": 21.1, "lowest_plasma_frequency_eV": 2.73, "highest_plasma_frequency_eV": 3.57, "resistivity_times_mean_free_path_along_best_axis_1e-16_ohm_m2": 18.8, "resistivity_times_mean_free_path_along_worst_axis_1e-16_ohm_m2": 25.6}, "ground_state": {"method": "r²SCAN", "program": "dft", "energy_above_hull_meV_per_atom": 3, "magnetic_order": "none"}, "notes_on_the_results": {"notes": ["The plasma frequency is 3.57 eV along c, 3.14 along a and 2.73 along b, with a root mean square of 3.17. On their own k-mesh, these sums have 0.47 states per eV and atom at the Fermi level.", "The resistivity times λ is 18.8 × 10⁻¹⁶ Ω m² along c, 20.1 along a and 25.6 along b, with a harmonic mean of 21.1."]}, "run_times": {"this_property": ["r²SCAN single point with band energies (8 atoms, 320 k-points, bands at 102 k-points): 34 s on 4 vCPUs (AMD EPYC).", "r²SCAN single point with band energies, 4 runs (8 atoms, 320 k-points): from 14 s (bands at 246 k-points) to 21 s (bands at 320 k-points) on 16 vCPUs (AMD EPYC), summing to 74 s.", "BoltzTraP2, band interpolation and Boltzmann transport, 3 runs (8 atoms, 5 bands): from 3 s (102 irreducible k-points) to 4 s (600 irreducible k-points) on 4 vCPUs (AMD EPYC), summing to 10 s.", "Together these used 23 vCPU-minutes."]}}